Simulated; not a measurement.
{"property": "local vibrational modes of a defect", "host": "monoclinic HfO₂", "formula": "HfO2", "defect": "Ba on a site of Hf paired with N on a site of O", "symbol": "Ba_Hf–N_O", "charge": "-1", "space_group_of_the_host": "P2_1/c", "series": ["Local modes of N on a site of O paired with another defect, in monoclinic HfO₂", "Local modes of Ba_Hf–N_O in monoclinic HfO₂, by charge", "Local modes of Ba_Hf–N_O(-1) across hosts"], "method": "Every value is calculated by DFT, and not measured, in the plane-wave PAW program VASP 6.6.1, and is in the meta-GGA r²SCAN unless it's under another method's name. The cell has 96 sites, on the lattice of r²SCAN in our DFT code, with one mean-value k-point, a cutoff of 500 eV and the PAW files Ba_sv_GW, Hf_sv_GW, N_GW_new and O_GW_new. Its charge has a uniform background, and its forces no correction for that. Each run began with a rough one in PBEsol, from neutral atoms, whose mismatch in charge can set off a BRMIX warning there. The form and spin that it starts from were the lowest at this charge in HSE06, in a search of many sites, shapes and spins in our DFT code, on an earlier build, in which this charge is stable for some Fermi levels. That leaves out states whose carrier spreads into the host's bands. Such a search misses a lower form in about 4% of cases. r²SCAN relaxed that start, and moved the light atom (N#1) by ±0.02 Å along three axes. The other force constants began as the perfect supercell's in r²SCAN, with guessed springs for new bonds. Those that a local mode needs were then calculated, by further moves along it, until at least 95% of it lay along calculated moves. That analysis is by our own code. To compare methods, the screened hybrid HSE06 and the GGAs PBEsol and RPBE were each set to relax the defect in that cell, and to move it there along the highest of those modes, up to three (only the highest of a degenerate set), allowing for a small change in their shape. All keep that one lattice. Each method's own would change its values. There is no dispersion term, spin–orbit coupling, temperature or zero-point expansion of the lattice.", "lab_check": "For modes of heavier atoms, r²SCAN passed a check against 45 measured lines in semiconductors, with none in an oxide. It found no mode for one. Its harmonic values of the rest were 2.0% off on average and 9% at worst, and its changes between defects in one host were 8% off, with the right sign in 269 of the 270 that were over 3%. HSE06 was about 2% off, and PBEsol and RPBE 3 to 4% too low. Over both H and heavier atoms, 45 isotope shifts were 4.6% off. Most of the measured lines were read in abstracts, reviews and tables, and no mode in a gap of the host's bands was among them.", "known_error": "In 95 defects in oxides, nitrides and other crystals with wide gaps, a cell of about twice this size changed local modes by 0.5% on average and 2.6% at most, but for one that relaxed otherwise. A 2×2×2 k-mesh changed those of about 120 defects by 0.2% on average and 3% at most. Harder PAW files at 950 eV changed 115 defects' modes by 0.5% on average and 7% at most. Moving every atom changed three defects' by at most 0.2%. A mode near a band's edge can count as local in one cell and not in another, and one can be missed if it's weakly localised, above all in a gap, or if it lies mostly on a displaced neighbour. Under 1,000 cm⁻¹ HSE06's values, which come from its forces, are now and then rough. ", "definitions": "A local mode here lies outside the perfect crystal's phonon bands (over 1% above their top, or in a gap and 2.5% clear of them), and has at least 30% of its kinetic energy on the light atoms and their neighbours. The defect's other atoms may have modes of their own, which are given apart, and only where they were calculated and lie over 2% above the bands. The point group is that of the atoms within about 3 Å of the defect, to 0.05 Å. Modes that it makes degenerate are given as one, at their mean, since the cell's shape and its k-points can split them, and can lower the point group too. Wavenumbers are harmonic unless they're called anharmonic, and are for each element's commonest isotope. Whether a mode shows in infrared absorption or Raman scattering isn't calculated. A light atom's force constants and own wavenumbers are with every other atom held, along its three principal axes, and aren't lines of a spectrum. Its quartiles are those of the wavenumbers among which its kinetic energy along that axis is shared once all atoms move. Inside the host's bands these are rough, since they rest mostly on the perfect crystal's force constants, and are no sharp lines. A small v is a vacancy.", "structure_in_r²SCAN": {"shape": "One Ba lies 0.61 Å from a 7-fold site of Hf, with 8 O at 2.36 to 3.32 Å and 1 N at 2.63 Å. One N lies between the sites, with 1 O at 1.50 Å, 3 Hf at 2.06 to 2.51 Å and 1 Ba at 2.63 Å. A 3-fold site of O is empty, 1.50 Å from the Ba and 1.18 Å from the N. Those two atoms are 2.63 Å apart.", "point_group": "C1", "atoms_Å": {"N#1": "0.000 0.000 0.000", "O#2": "-1.269 -0.226 -0.775", "Hf#3": "-0.053 -1.648 1.239", "Hf#4": "0.394 0.842 -1.886", "Hf#5": "-2.128 1.215 0.554", "Ba#6": "2.377 0.869 0.703"}, "largest_force_left_eV/Å": 0.007}, "electrons_in_r²SCAN": {"net_spin_μB": 0, "least_gap_within_one_spin_at_the_k_point_eV": 4.12, "energies_of_other_net_spins_above_it_unrelaxed_eV": {"2 μB": 3.75}}, "top_of_the_host's_phonon_bands_in_r²SCAN": "820 cm⁻¹, from the force constants of a perfect cell of 144 sites. Those lack the long-range field of the longest longitudinal optical waves, which may lie higher, or in a gap. Without that field a gap among the optical bands can also close, and a mode in it then isn't listed.", "local_modes": [{"r²SCAN_wavenumber_cm⁻¹": 902, "degeneracy": 1, "lies": "10% above the host's phonon bands", "motion": "It mainly stretches O#2–N#1.", "shares_of_its_kinetic_energy": {"N#1": 0.63, "O#2": 0.31}, "moves_for_a_longest_of_1": {"N#1": "0.48 -0.33 0.81", "O#2": "-0.51 -0.16 -0.36"}, "changes_of_bonds_with_those_moves": {"N#1–O#2": 1.42, "N#1–Hf#3": -0.76, "N#1–Hf#4": 0.79, "N#1–Hf#5": 0.39, "N#1–Ba#6": -0.55}, "isotopes_in_r²SCAN": [{"change": "¹⁵N in place of ¹⁴N at N#1", "wavenumber_cm⁻¹": 883, "shift_cm⁻¹": -18.7}, {"change": "¹⁸O in place of ¹⁶O at O#2", "wavenumber_cm⁻¹": 888, "shift_cm⁻¹": -14.0}], "by_method_cm⁻¹": {"r²SCAN": 902, "HSE06": 946, "PBEsol": 895, "RPBE": 879}, "methods'_range_as_%_of_their_mean": 7.5}], "light_atoms_in_r²SCAN": [{"atom": "N#1", "neighbours_Å": {"O#2": 1.504, "Hf#3": 2.063, "Hf#4": 2.103, "Hf#5": 2.512, "Ba#6": 2.627}, "principal_axes": [{"axis": "0.14 -0.54 0.83", "force_constant_eV/Å²": 33.5, "own_wavenumber_cm⁻¹": 807, "quartiles_cm⁻¹": [740, 900, 900]}, {"axis": "0.90 0.41 0.11", "force_constant_eV/Å²": 18.5, "own_wavenumber_cm⁻¹": 599, "quartiles_cm⁻¹": [270, 550, 790]}, {"axis": "-0.41 0.73 0.54", "force_constant_eV/Å²": 5.96, "own_wavenumber_cm⁻¹": 340, "quartiles_cm⁻¹": [220, 280, 400]}]}], "bonds_by_method_Å": {"N#1–O#2": {"r²SCAN": 1.504, "HSE06": 1.481, "PBEsol": 1.493, "RPBE": 1.511}}, "host_crystal": {"primitive_cell_Å": ["5.1136 0.0000 -0.0068", "0.0000 5.1816 0.0000", "-0.8647 0.0000 5.2237"], "supercell_matrices": {"96 sites": [[0, 0, -2], [2, 0, 1], [-1, -2, 0]]}}, "run_times": ["r²SCAN relaxation, force constants and local modes, in VASP, in the small cell (96 atoms): 4,458 s on 16 vCPUs (AMD EPYC).", "HSE06 relaxation and displacements, in VASP, in the small cell (96 atoms): 7,653 s on 32 vCPUs (AMD EPYC).", "PBEsol relaxation and displacements, in VASP, in the small cell (96 atoms): 1,287 s on 16 vCPUs (AMD EPYC).", "RPBE relaxation and displacements, in VASP, in the small cell (96 atoms): 1,213 s on 16 vCPUs (AMD EPYC).", "r²SCAN single point at another spin, in VASP, in the small cell (96 atoms): 205 s on 32 vCPUs (Intel Xeon)."]}